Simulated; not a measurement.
{"formula": "RaReH9", "space_group": "P6_3/mmc", "property": "Bader charges", "method": {"name": "r²SCAN, with Bader's analysis of the density", "program": "our DFT code", "known_error": "In our tests on over 100 crystals, our DFT code's and VASP's mean charges of an element differed by 0.01 e in the median, and by about 0.3 e at most, in perchlorates, where our DFT code's match a calculation with all the electrons."}, "notes": ["A Bader charge is not an oxidation state: in a salt it's usually smaller, and in an alloy it also counts how the atoms share the space.", "Our own script averages the atoms' charges, and gives any maximum of the density on a bond between two like atoms of a non-metal or metalloid to those atoms.", "The values leave out spin–orbit coupling.", "The remaining notes are on the crystal's structure and ground state.", "Nearly all the compounds of Ra from which the hull is built are copies of like elements' compounds, so a missing competing phase is likelier than usual.", "The gap in r²SCAN is typically 20 to 30% too narrow, by our tests.", "With spin–orbit coupling a gap in r²SCAN is usually too narrow, so it needn't be nearer the real one than the gap without."], "structure": {"cell": {"a": 5.315, "c": 9.908}, "sites": [["Ra", "2a", 0, 0, 0], ["Re", "2c", "1/3", "2/3", 0.25], ["H", "6h", 0.1531, 0.3062, 0.25], ["H", "12k", 0.4645, 0.929, 0.1293]], "relaxed_in": "r²SCAN", "starting_structure": "a guess, made by putting other elements into another crystal's structure, with its cell estimated from like compounds, by learned potentials and a fit to DFT's volumes"}, "values": {"mean_charges_e": {"Ra": 1.63, "Re": 1.28, "H": -0.32}, "mean_basin_volumes_Å3": {"Ra": 30.1, "Re": 13.6, "H": 8.6}}, "ground_state": {"method": "r²SCAN", "program": "our DFT code", "energy_above_hull_meV_per_atom": 0, "magnetic_order": "none"}, "run_times": {"this_property": ["Our DFT code, r²SCAN single point with Bader charges (22 atoms, 196 k-points): 20 s on 4 vCPUs (Intel Xeon)."]}}